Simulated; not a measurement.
{"series": "Wet etching by F⁻ with NH₄⁺, with 3 further water molecules: Si–OSiH₃, with OH or NH₂ on the centre", "what_changes": "the number of NH₂ groups on the centre", "about": "These values are gathered from the members' own records, and the series may have further members that aren't given here. A pair of members is compared in the methods that have both. The methods disagree on it if two put it in opposite orders, each by more than any stated margin, and it's otherwise too close to tell if one is within that margin. Signs are counted likewise. A percentage is null where the mean size is within the margin. Agreement between methods doesn't show that they're right.", "quantities": [{"quantity": "the free-energy barrier at 25 °C, in kJ/mol, as the largest rise from the separate reactants, their complex or an intermediate", "methods_and_checks": ["Each cluster is a free molecule, whose name gives the bond that breaks after a dash, or as atoms 1 and 2 of its SMILES, and one step's rate isn't a film's etch rate. The functionals' values are def2-TZVPD single points by PySCF 2.15.1, in SMD water unless another continuum is named, on B3LYP-D4's structures, which a learned potential proposed, and with B3LYP-D4's vibrations. Any CCSD(T) is Psi4 1.11's DLPNO, with MP2's correction to the basis limit and ωB97M-V's solvation. The separate reactants are the cluster alone, and the etchant with its waters, each at 1 mol/L but for water, which is pure. Every method's barrier is along the path whose top is the lowest found by ωB97M-V, though it may start from a minimum beside that path, and every method's highest free energy is on that same path, which needn't be the lowest by the other methods. These calculations missed their check against measurements. ωB97M-V's barriers are 13 kJ/mol (17%) off on average for molecules in water, and order 49 of 53 clearly different pairs rightly, but its differences are about as far off as the measured ones are large. Against films' etch rates it's 27 kJ/mol (30%) off for Si, Ge and their compounds, and 44 (54%) too low for metals' oxides. It orders only 24 of 35 clear pairs of films rightly, and wrongly makes nitride faster than silica in dilute HF, and Ge slower than Si in H₂O₂.", "The etchant's parts start together, and the cost of bringing them together from a dilute bath is left out."]}, {"quantity": "the path's highest free energy above the separate reactants at 25 °C, in kJ/mol", "methods_and_checks": ["Each cluster is a free molecule, whose name gives the bond that breaks after a dash, or as atoms 1 and 2 of its SMILES, and one step's rate isn't a film's etch rate. The functionals' values are def2-TZVPD single points by PySCF 2.15.1, in SMD water unless another continuum is named, on B3LYP-D4's structures, which a learned potential proposed, and with B3LYP-D4's vibrations. Any CCSD(T) is Psi4 1.11's DLPNO, with MP2's correction to the basis limit and ωB97M-V's solvation. The separate reactants are the cluster alone, and the etchant with its waters, each at 1 mol/L but for water, which is pure. Every method's barrier is along the path whose top is the lowest found by ωB97M-V, though it may start from a minimum beside that path, and every method's highest free energy is on that same path, which needn't be the lowest by the other methods. These calculations missed their check against measurements. ωB97M-V's barriers are 13 kJ/mol (17%) off on average for molecules in water, and order 49 of 53 clearly different pairs rightly, but its differences are about as far off as the measured ones are large. Against films' etch rates it's 27 kJ/mol (30%) off for Si, Ge and their compounds, and 44 (54%) too low for metals' oxides. It orders only 24 of 35 clear pairs of films rightly, and wrongly makes nitride faster than silica in dilute HF, and Ge slower than Si in H₂O₂.", "The etchant's parts start together, and the cost of bringing them together from a dilute bath is left out."], "members": [{"member": "Si(OH)₃–OSiH₃", "ωB97M-V": 71.8, "PBE0-D3(BJ)": 69.8, "r²SCAN-D4": 63.4, "LC-ωPBE-D3(BJ)": 81.3, "ωB97M-V in C-PCM": 64.5}, {"member": "Si(NH₂)(OH)₂–OSiH₃", "ωB97M-V": 68.7, "PBE0-D3(BJ)": 64.4, "r²SCAN-D4": 59.8, "LC-ωPBE-D3(BJ)": 76.2, "ωB97M-V in C-PCM": 62.0}, {"member": "Si(NH₂)₂(OH)–OSiH₃", "ωB97M-V": 71.5, "PBE0-D3(BJ)": 69.1, "r²SCAN-D4": 65.5, "LC-ωPBE-D3(BJ)": 74.8, "ωB97M-V in C-PCM": 66.0}, {"member": "Si(NH₂)₃–OSiH₃", "ωB97M-V": 67.1, "PBE0-D3(BJ)": 64.2, "r²SCAN-D4": 63.6, "LC-ωPBE-D3(BJ)": 67.6, "ωB97M-V in C-PCM": 71.2}], "agreement": {"margin": 4.0, "all methods": {"on_each_member's_sign": {"agree": 4, "disagree": 0}, "on_each_pair's_order": {"agree": 0, "disagree": 3, "too_close_to_tell": 3}}, "PBE0-D3(BJ) against ωB97M-V": {"on_each_member's_sign": {"agree": 4, "disagree": 0}, "on_each_pair's_order": {"agree": 2, "disagree": 0, "too_close_to_tell": 4}, "mean_difference": -2.9, "mean_absolute_difference_as_percent_of_the_mean_size": 4.2, "mean_absolute_difference_in_changes_between_members_as_percent_of_their_mean_size": null}, "r²SCAN-D4 against ωB97M-V": {"on_each_member's_sign": {"agree": 4, "disagree": 0}, "on_each_pair's_order": {"agree": 0, "disagree": 0, "too_close_to_tell": 6}, "mean_difference": -6.7, "mean_absolute_difference_as_percent_of_the_mean_size": 9.6, "mean_absolute_difference_in_changes_between_members_as_percent_of_their_mean_size": null}, "LC-ωPBE-D3(BJ) against ωB97M-V": {"on_each_member's_sign": {"agree": 4, "disagree": 0}, "on_each_pair's_order": {"agree": 2, "disagree": 0, "too_close_to_tell": 4}, "mean_difference": 5.2, "mean_absolute_difference_as_percent_of_the_mean_size": 7.5, "mean_absolute_difference_in_changes_between_members_as_percent_of_their_mean_size": null}, "ωB97M-V in C-PCM against ωB97M-V": {"on_each_member's_sign": {"agree": 4, "disagree": 0}, "on_each_pair's_order": {"agree": 0, "disagree": 2, "too_close_to_tell": 4}, "mean_difference": -3.85, "mean_absolute_difference_as_percent_of_the_mean_size": 8.5, "mean_absolute_difference_in_changes_between_members_as_percent_of_their_mean_size": null}}}]}